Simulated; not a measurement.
{"property": "local vibrational modes of a defect", "host": "monoclinic HfO₂", "formula": "HfO2", "defect": "C on a site of O paired with Sn on a site of Hf", "symbol": "C_O–Sn_Hf", "charge": "+4", "space_group_of_the_host": "P2_1/c", "series": ["Local modes of C on a site of O paired with another defect, in monoclinic HfO₂", "Local modes of C_O–Sn_Hf in monoclinic HfO₂, by charge", "Local modes of C_O–Sn_Hf(+4) across hosts"], "method": "Every value is calculated by DFT, and not measured, in the plane-wave PAW program VASP 6.6.1, and is in the meta-GGA r²SCAN unless it's under another method's name. The cell has 96 sites, on the lattice of r²SCAN in our DFT code, with one mean-value k-point, a cutoff of 500 eV and the PAW files C_GW_new, Hf_sv_GW, O_GW_new and Sn_d. Its charge has a uniform background, and its forces no correction for that. Each run began with a rough one in PBEsol, from neutral atoms, whose mismatch in charge can set off a BRMIX warning there. The form and spin that it starts from were the lowest at this charge in HSE06, in a search of many sites, shapes and spins in our DFT code, on an earlier build, in which this charge is stable for some Fermi levels. That leaves out states whose carrier spreads into the host's bands. Such a search misses a lower form in about 4% of cases. r²SCAN relaxed that start, and moved the light atom (C#1) by ±0.02 Å along three axes. The other force constants began as the perfect supercell's in r²SCAN, with guessed springs for new bonds. Those that a local mode needs were then calculated, by further moves along it, until at least 95% of it lay along calculated moves. That analysis is by our own code. To compare methods, the screened hybrid HSE06 and the GGAs PBEsol and RPBE were each set to relax the defect in that cell, and to move it there along the highest of those modes, up to three (only the highest of a degenerate set), allowing for a small change in their shape. All keep that one lattice. Each method's own would change its values. There is no dispersion term, spin–orbit coupling, temperature or zero-point expansion of the lattice.", "lab_check": "For modes of heavier atoms, r²SCAN passed a check against 45 measured lines in semiconductors, with none in an oxide. It found no mode for one. Its harmonic values of the rest were 2.0% off on average and 9% at worst, and its changes between defects in one host were 8% off, with the right sign in 269 of the 270 that were over 3%. HSE06 was about 2% off, and PBEsol and RPBE 3 to 4% too low. Over both H and heavier atoms, 45 isotope shifts were 4.6% off. Most of the measured lines were read in abstracts, reviews and tables, and no mode in a gap of the host's bands was among them.", "known_error": "In 95 defects in oxides, nitrides and other crystals with wide gaps, a cell of about twice this size changed local modes by 0.5% on average and 2.6% at most, but for one that relaxed otherwise. A 2×2×2 k-mesh changed those of about 120 defects by 0.2% on average and 3% at most. Harder PAW files at 950 eV changed 115 defects' modes by 0.5% on average and 7% at most. Moving every atom changed three defects' by at most 0.2%. A mode near a band's edge can count as local in one cell and not in another, and one can be missed if it's weakly localised, above all in a gap, or if it lies mostly on a displaced neighbour. Under 1,000 cm⁻¹ HSE06's values, which come from its forces, are now and then rough. ", "definitions": "A local mode here lies outside the perfect crystal's phonon bands (over 1% above their top, or in a gap and 2.5% clear of them), and has at least 30% of its kinetic energy on the light atoms and their neighbours. The defect's other atoms may have modes of their own, which are given apart, and only where they were calculated and lie over 2% above the bands. The point group is that of the atoms within about 3 Å of the defect, to 0.05 Å. Modes that it makes degenerate are given as one, at their mean, since the cell's shape and its k-points can split them, and can lower the point group too. Wavenumbers are harmonic unless they're called anharmonic, and are for each element's commonest isotope. Whether a mode shows in infrared absorption or Raman scattering isn't calculated. A light atom's force constants and own wavenumbers are with every other atom held, along its three principal axes, and aren't lines of a spectrum. Its quartiles are those of the wavenumbers among which its kinetic energy along that axis is shared once all atoms move. Inside the host's bands these are rough, since they rest mostly on the perfect crystal's force constants, and are no sharp lines. A small v is a vacancy.", "structure_in_r²SCAN": {"shape": "One Sn lies between the sites, with 3 O at 2.01 to 2.20 Å. One C lies between the sites, with 3 O at 1.27 to 1.30 Å and 1 Hf at 2.60 Å. A 3-fold site of O is empty, 1.15 Å from the Sn and 2.73 Å from the C. A 7-fold site of Hf is empty, 1.45 Å from the Sn and 1.43 Å from the C. The two empty sites are 2.05 Å apart. Those two atoms are 2.64 Å apart.", "point_group": "C1", "atoms_Å": {"C#1": "0.000 0.000 0.000", "O#2": "0.640 0.278 -1.057", "O#3": "-1.291 -0.019 0.116", "O#4": "0.604 -0.241 1.127", "Hf#5": "-0.802 1.111 2.209", "Sn#6": "0.291 -2.557 -0.592"}, "largest_force_left_eV/Å": 0.007}, "electrons_in_r²SCAN": {"net_spin_μB": 0, "least_gap_within_one_spin_at_the_k_point_eV": 3.73, "energies_of_other_net_spins_above_it_unrelaxed_eV": {"2 μB": 3.48}}, "top_of_the_host's_phonon_bands_in_r²SCAN": "820 cm⁻¹, from the force constants of a perfect cell of 144 sites. Those lack the long-range field of the longest longitudinal optical waves, which may lie higher, or in a gap. Without that field a gap among the optical bands can also close, and a mode in it then isn't listed.", "local_modes": [{"r²SCAN_wavenumber_cm⁻¹": 1515, "degeneracy": 1, "lies": "85% above the host's phonon bands", "motion": "It mainly stretches O#2–C#1.", "shares_of_its_kinetic_energy": {"C#1": 0.72, "O#2": 0.21, "O#3": 0.04, "O#4": 0.02}, "moves_for_a_longest_of_1": {"C#1": "-0.54 -0.18 0.82", "O#2": "0.23 0.12 -0.39", "O#3": "0.19 0.01 -0.04", "O#4": "-0.04 0.02 -0.14"}, "changes_of_bonds_with_those_moves": {"C#1–O#2": 1.47, "C#1–O#3": -0.8, "C#1–O#4": -0.65, "C#1–Hf#5": -0.79}, "isotopes_in_r²SCAN": [{"change": "¹³C in place of ¹²C at C#1", "wavenumber_cm⁻¹": 1472, "shift_cm⁻¹": -42.9}, {"change": "¹⁸O in place of ¹⁶O at O#2", "wavenumber_cm⁻¹": 1498, "shift_cm⁻¹": -17.3}], "by_method_cm⁻¹": {"r²SCAN": 1515, "HSE06": 1567, "PBEsol": 1496, "RPBE": 1480}, "methods'_range_as_%_of_their_mean": 5.7}, {"r²SCAN_wavenumber_cm⁻¹": 1366, "degeneracy": 1, "lies": "67% above the host's phonon bands", "shares_of_its_kinetic_energy": {"C#1": 0.71, "O#4": 0.15, "O#3": 0.12}, "moves_for_a_longest_of_1": {"C#1": "-0.85 0.14 -0.51", "O#2": "0.06 -0.02 0.06", "O#3": "0.36 -0.01 0.04", "O#4": "0.24 -0.07 0.31"}, "changes_of_bonds_with_those_moves": {"C#1–O#3": -1.15, "C#1–O#4": 1.26, "C#1–Hf#5": 0.12}, "isotopes_in_r²SCAN": [{"change": "¹³C in place of ¹²C at C#1", "wavenumber_cm⁻¹": 1328, "shift_cm⁻¹": -38.0}], "by_method_cm⁻¹": {"r²SCAN": 1366, "HSE06": 1426, "PBEsol": 1349, "RPBE": 1328}, "methods'_range_as_%_of_their_mean": 7.2}, {"r²SCAN_wavenumber_cm⁻¹": 1087, "degeneracy": 1, "lies": "33% above the host's phonon bands", "motion": "It's mostly a motion of other atoms, with under a tenth of its kinetic energy on C#1.", "shares_of_its_kinetic_energy": {"O#4": 0.37, "O#3": 0.36, "O#2": 0.26}, "moves_for_a_longest_of_1": {"C#1": "0.07 0.14 -0.03", "O#2": "0.41 0.16 -0.71", "O#3": "-0.99 0.04 -0.05", "O#4": "0.58 -0.24 0.78"}, "changes_of_bonds_with_those_moves": {"C#1–O#2": 0.74, "C#1–O#3": 1.06, "C#1–O#4": 1.01}, "by_method_cm⁻¹": {"r²SCAN": 1087, "HSE06": 1122, "PBEsol": 1065, "RPBE": 1055}, "methods'_range_as_%_of_their_mean": 6.2}], "light_atoms_in_r²SCAN": [{"atom": "C#1", "neighbours_Å": {"O#2": 1.266, "O#3": 1.296, "O#4": 1.301, "Hf#5": 2.6}, "principal_axes": [{"axis": "-0.54 -0.17 0.82", "force_constant_eV/Å²": 76.3, "own_wavenumber_cm⁻¹": 1315, "quartiles_cm⁻¹": [760, 1510, 1510]}, {"axis": "-0.84 0.14 -0.52", "force_constant_eV/Å²": 60.6, "own_wavenumber_cm⁻¹": 1171, "quartiles_cm⁻¹": [620, 1370, 1370]}, {"axis": "0.02 0.97 0.22", "force_constant_eV/Å²": 20.9, "own_wavenumber_cm⁻¹": 688, "quartiles_cm⁻¹": [650, 750, 770]}]}], "bonds_by_method_Å": {"mean from C#1 to O#2, O#3 and O#4": {"r²SCAN": 1.288, "HSE06": 1.28, "PBEsol": 1.294, "RPBE": 1.298}}, "host_crystal": {"primitive_cell_Å": ["5.1136 0.0000 -0.0068", "0.0000 5.1816 0.0000", "-0.8647 0.0000 5.2237"], "supercell_matrices": {"96 sites": [[0, 0, -2], [2, 0, 1], [-1, -2, 0]]}}, "run_times": ["r²SCAN relaxation, force constants and local modes, in VASP, in the small cell (96 atoms): 4,986 s on 16 vCPUs (AMD EPYC).", "HSE06 relaxation and displacements, in VASP, in the small cell (96 atoms): 7,682 s on 32 vCPUs (Intel Xeon).", "PBEsol relaxation and displacements, in VASP, in the small cell (96 atoms): 1,292 s on 16 vCPUs (AMD EPYC).", "RPBE relaxation and displacements, in VASP, in the small cell (96 atoms): 2,360 s on 16 vCPUs (Intel Xeon).", "r²SCAN single point at another spin, in VASP, in the small cell (96 atoms): 209 s on 32 vCPUs (Intel Xeon)."]}